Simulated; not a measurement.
{"subject": "Diffusion of S in place of Al, with one Al vacancy, along the Σ3 (111)[1-10] symmetric tilt boundary of RuAl (CsCl type)", "series": ["Vacancies, alone or with a guest, diffusing along the Σ3 (111)[1-10] symmetric tilt boundary of RuAl (CsCl type), in which the moving element changes", "Diffusion of S in place of Al, with one Al vacancy, along grain boundaries of RuAl (CsCl type), in which the boundary changes"], "method": "Plane-wave PAW r²SCAN, at a cutoff of 450 eV, with no spin–orbit coupling, zero-point energy, tunnelling or entropy. The periodic cell has 112 sites and one defect, 8.4 Å from its images. Its size is fixed, as are the atoms at its second boundary, 12.5 Å away. The perfect crystal's cell has 128 sites, and meshes that are about as dense. A learned potential proposed the defect's forms and the hops between them, some of several atoms at once, within about 4.5 Å of the boundary. An optimiser of ours then relaxed on r²SCAN's forces the forms that might be lowest, and the forms and saddles of the lowest routes, aiming at 0.03 eV/Å, on 6 k-points and with a Gaussian smearing of 0.25 eV. Those runs had no spin. It passed by those of the host's hops that the potential, corrected by the case's DFT results, put about 0.3 eV or more under their route's top. Hops in which atoms pass from site to site in a ring round the cell, or that take an antisite about half its width from the rest of the defect, were left out. Each relaxed hop was traced from end to end, in steps that move no atom by more than about 1 Å, so a short one may have no points but its ends and its top. No frequencies were calculated. Each energy is a single point on 39 k-points, with a search for lower electronic states, extrapolated from a smearing of 0.15 eV. There the program solves a few k-points and interpolates to the rest, and the search's trials take a coarser mesh. The other methods are such single points on r²SCAN's deciding structures, on 39 k-points, scaled to their own volume of RuAl: PBEsol (360 eV, lengths × 0.9975) and RPBE (360 eV, lengths × 1.0131). Lengths, charges and moments are r²SCAN's. A route is a chain of hops that carries S on without end, at least partly along the named direction, and its migration barrier is its highest point over that defect's lowest form. A guest and its vacancy or extra atom travel together, within about half the cell's width, so routes on which they part are left out. Of the host's atoms only Al was sent from site to site, so forms and routes with antisites weren't sought, though any that turned up count. They could raise or lower the barrier. Each migration barrier counts from the lowest state in its own cell, so where the boundary binds the mover it can have a higher one than the crystal and still carry more.", "known_errors": "In random cases without a gap, a second search, twice as hard and on another potential, changed the easiest direction's value by 0.03 eV on average (2% of the mean value), and by over 0.1 eV in 4 of 32, and the other direction's by 0.02 eV on average (1% of the mean value), and by over 0.1 eV in 3 of 32. In tests, mostly of metals' grain boundaries, a new search in a cell of about twice the area changed the easiest direction's value by 0.15 eV on average (8% of the mean value), and by over 0.1 eV in 7 of 12, and the other direction's by 0.13 eV on average (6% of the mean value), and by over 0.1 eV in 3 of 11. One ordered boundary or interface at 0 K isn't a real one, which is more disordered and has many routes. ", "lab_check": "Too few measurements could be compared to pass or fail our migration barriers in conducting compounds. The mean error of r²SCAN was 1.56 eV for 3 loosely measured activation energies of guests in films of TiN (205% of their size, with all of ours too high). Such measurements disagree widely, and a film may have open gaps between its grains.", "clean_boundary": {"method": "r²SCAN", "crystal": "CsCl type", "sigma": 3, "disorientation_deg": 60.0, "energy_J_m2": 1.557, "excess_volume_A": 0.43, "roomiest_hole_radius_A": 2.08, "roomiest_hole_radius_in_the_bulk_A": 1.67, "repeat_in_coincidence_cells": 1, "found_by": "A search of 1,140 trials on interatomic potentials, ranked by the learned PET-MAD, varied the grains' slide, the boundary's number of atoms and its repeat, at the crystal's composition. r²SCAN relaxed the lowest candidates, and this is the lowest of those that ended soundly, or the simplest that ties with it."}, "doubts": ["At the boundary a lone Al vacancy's lowest form has antisites in r²SCAN. Those weren't sought systematically beside the guest, so the pair may be only metastable, and its values don't compare with that vacancy's.", "Some of these results are doubtful; see the notes after them."], "in_the_perfect_crystal": [{"defect": "S in place of Al, with one Al vacancy", "searched": {"PET-MAD": {"starts": 20, "forms": 6, "paths": 9}, "r²SCAN": {"forms": 3, "paths": 2}}, "forms": [{"form": "A", "S": {"neighbours_A": {"Ru": [2.32, 2.35, 2.4, 2.41, 2.44, 2.45]}, "next_atom_beyond_those_A": 2.76, "Voronoi_volume_A3": 13.4, "from_the_nearest_Al_site_A": 0.24, "Bader_charge_e": -0.62, "moment_muB": -0.0}, "antisites": ["Ru on Al, 2.6 Å from the empty site"], "element_of_the_empty_site": "Ru", "emptiest_Al_site_before_it_was_emptied": {"neighbours_A": {"Ru": [2.58, 2.58, 2.58, 2.58, 2.58, 2.58, 2.58, 2.58], "Al": [2.98, 2.98, 2.98, 2.98, 2.98, 2.98]}, "next_atom_beyond_those_A": 4.22, "Voronoi_volume_A3": 13.3}, "nearest_atom_to_that_site_now_A": 0.25, "S_to_that_A": 4.45, "host_atoms_well_off_their_sites": 1, "over_the_lowest_form_eV": {"r²SCAN": 0.0}}, {"form": "B", "S": {"neighbours_A": {"Ru": [2.41, 2.41, 2.41, 2.42, 2.49, 2.5, 2.5, 2.5]}, "next_atom_beyond_those_A": 3.1, "Voronoi_volume_A3": 12.2, "from_the_nearest_Al_site_A": 0.06, "Bader_charge_e": -0.6, "moment_muB": -0.0}, "emptiest_Al_site_before_it_was_emptied": {"neighbours_A": {"Ru": [2.58, 2.58, 2.58, 2.58, 2.58, 2.58, 2.58, 2.58], "Al": [2.98, 2.98, 2.98, 2.98, 2.98, 2.98]}, "next_atom_beyond_those_A": 4.22, "Voronoi_volume_A3": 13.3}, "nearest_atom_to_that_site_now_A": 2.48, "S_to_that_A": 2.92, "over_the_lowest_form_eV": {"r²SCAN": 0.61}}, {"form": "C", "S": {"neighbours_A": {"Ru": [2.44, 2.44, 2.46, 2.46, 2.46, 2.47, 2.51, 2.51], "Al": [3.07, 3.07, 3.09, 3.09, 3.13, 3.13]}, "next_atom_beyond_those_A": 4.16, "Voronoi_volume_A3": 12.2, "from_the_nearest_Al_site_A": 0.04, "Bader_charge_e": -0.6, "moment_muB": -0.0}, "emptiest_Al_site_before_it_was_emptied": {"neighbours_A": {"Ru": [2.58, 2.58, 2.58, 2.58, 2.58, 2.58, 2.58, 2.58], "Al": [2.98, 2.98, 2.98, 2.98, 2.98, 2.98]}, "next_atom_beyond_those_A": 4.22, "Voronoi_volume_A3": 13.3}, "nearest_atom_to_that_site_now_A": 2.47, "S_to_that_A": 4.26, "over_the_lowest_form_eV": {"r²SCAN": 1.19}}], "main_hops": [{"hop": 1, "between_forms": ["B", "B"], "atoms_that_move_A": [["S", 2.86]], "S_at_the_top": {"neighbours_A": {"Ru": [2.13, 2.13, 2.13, 2.13]}, "next_atom_beyond_those_A": 3.38, "Voronoi_volume_A3": 15.2, "Bader_charge_e": -0.32, "moment_muB": -0.0}, "top_over_its_two_ends_eV": {"r²SCAN": [0.98, 0.98]}, "top_over_the_lowest_form_eV": {"r²SCAN": 1.59}}, {"hop": 2, "between_forms": ["B", "C"], "atoms_that_move_A": [["Al", 3.01]], "Al_at_the_top": {"neighbours_A": {"Ru": [2.3, 2.3, 2.34, 2.34]}, "next_atom_beyond_those_A": 3.25, "Voronoi_volume_A3": 16.9, "Bader_charge_e": 1.98, "moment_muB": 0.0}, "top_over_its_two_ends_eV": {"r²SCAN": [2.81, 2.23]}, "top_over_the_lowest_form_eV": {"r²SCAN": 3.42}}], "lowest_route_in_any_direction": {"hops_in_a_repeat": 5, "repeat_A": 2.98, "highest_hop": 2, "migration_barrier_eV": {"r²SCAN": 3.42, "PBEsol": 3.2, "RPBE": 2.96}}}], "at_the_boundary": [{"defect": "S in place of Al, with one Al vacancy", "searched": {"PET-MAD": {"starts": 47, "forms": 86, "paths": 375}, "r²SCAN": {"forms": 11, "paths": 6, "further_tops_looked_at": 4}}, "forms": [{"form": "A", "S": {"height_A": 2.18, "neighbours_A": {"Ru": [2.24, 2.3, 2.3, 2.38, 2.41]}, "next_atom_beyond_those_A": 2.87, "Voronoi_volume_A3": 14.6, "from_the_nearest_Al_site_A": 0.26, "Bader_charge_e": -0.56}, "emptiest_Al_site_before_it_was_emptied": {"height_A": 1.96, "neighbours_A": {"Ru": [2.52, 2.52, 2.52, 2.53, 2.56, 2.56, 2.56], "Al": [3.03, 3.03, 3.03, 3.12, 3.12, 3.12]}, "next_atom_beyond_those_A": 3.92, "Voronoi_volume_A3": 14.4}, "nearest_atom_to_that_site_now_A": 1.56, "S_to_that_A": 4.23, "host_atoms_well_off_their_sites": 3, "over_the_lowest_form_eV": {"r²SCAN": 0.0}}, {"form": "B", "S": {"height_A": 1.99, "neighbours_A": {"Ru": [2.3, 2.35, 2.35, 2.4, 2.43, 2.58, 2.59]}, "next_atom_beyond_those_A": 3.04, "Voronoi_volume_A3": 13.5, "from_the_nearest_Al_site_A": 0.14, "Bader_charge_e": -0.61}, "emptiest_Al_site_before_it_was_emptied": {"height_A": 0.0, "neighbours_A": {"Ru": [2.61, 2.61, 2.7, 2.7, 2.7, 2.7, 2.7, 2.7], "Al": [3.12, 3.12, 3.12, 3.12, 3.12, 3.12]}, "next_atom_beyond_those_A": 4.22, "Voronoi_volume_A3": 15.8}, "nearest_atom_to_that_site_now_A": 2.57, "S_to_that_A": 3.04, "over_the_lowest_form_eV": {"r²SCAN": 0.34}}, {"form": "C", "S": {"height_A": 1.36, "neighbours_A": {"Ru": [2.33, 2.34, 2.38, 2.39], "Al": [2.52, 2.67, 2.67]}, "next_atom_beyond_those_A": 3.04, "Voronoi_volume_A3": 15.1, "from_the_nearest_Al_site_A": 1.68, "Bader_charge_e": -0.9}, "emptiest_Al_site_before_it_was_emptied": {"height_A": 1.96, "neighbours_A": {"Ru": [2.52, 2.52, 2.52, 2.53, 2.56, 2.56, 2.56], "Al": [3.03, 3.03, 3.03, 3.12, 3.12, 3.12]}, "next_atom_beyond_those_A": 3.92, "Voronoi_volume_A3": 14.4}, "nearest_atom_to_that_site_now_A": 0.89, "S_to_that_A": 3.0, "host_atoms_well_off_their_sites": 1, "over_the_lowest_form_eV": {"r²SCAN": 0.9}}, {"form": "D", "S": {"height_A": 1.95, "neighbours_A": {"Ru": [2.27, 2.34, 2.34, 2.36, 2.53, 2.65, 2.65]}, "next_atom_beyond_those_A": 3.1, "Voronoi_volume_A3": 13.5, "from_the_nearest_Al_site_A": 0.05, "Bader_charge_e": -0.58}, "emptiest_Al_site_before_it_was_emptied": {"height_A": 1.96, "neighbours_A": {"Ru": [2.52, 2.52, 2.52, 2.53, 2.56, 2.56, 2.56], "Al": [3.03, 3.03, 3.03, 3.12, 3.12, 3.12]}, "next_atom_beyond_those_A": 3.92, "Voronoi_volume_A3": 14.4}, "nearest_atom_to_that_site_now_A": 2.35, "S_to_that_A": 4.22, "over_the_lowest_form_eV": {"r²SCAN": 0.94}}, {"form": "E", "S": {"height_A": 1.39, "neighbours_A": {"Ru": [2.23, 2.28, 2.37, 2.4], "Al": [2.44]}, "next_atom_beyond_those_A": 2.79, "Voronoi_volume_A3": 14.0, "from_the_nearest_Al_site_A": 2.06, "Bader_charge_e": -0.89, "moment_muB": 0.0}, "antisites": ["S on Ru, 2.6 Å from the empty site"], "atoms_between_sites": ["Ru", "Ru", "Ru"], "element_of_the_empty_site": "Al", "emptiest_Al_site_before_it_was_emptied": {"height_A": 1.96, "neighbours_A": {"Ru": [2.52, 2.52, 2.52, 2.53, 2.56, 2.56, 2.56], "Al": [3.03, 3.03, 3.03, 3.12, 3.12, 3.12]}, "next_atom_beyond_those_A": 3.92, "Voronoi_volume_A3": 14.4}, "nearest_atom_to_that_site_now_A": 1.43, "S_to_that_A": 2.8, "host_atoms_well_off_their_sites": 3, "over_the_lowest_form_eV": {"r²SCAN": 0.97}}], "main_hops": [{"hop": 1, "between_forms": ["C", "E"], "atoms_that_move_A": [["S", 1.19], ["Ru", 1.04], ["Ru", 0.98], ["Ru", 0.96]], "S_at_the_top": {"height_A": 1.39, "neighbours_A": {"Ru": [2.24, 2.28, 2.38, 2.54], "Al": [2.43, 2.72, 2.78]}, "next_atom_beyond_those_A": 2.94, "Voronoi_volume_A3": 14.4, "Bader_charge_e": -0.94}, "top_over_its_two_ends_eV": {"r²SCAN": [0.47, 0.4]}, "top_over_the_lowest_form_eV": {"r²SCAN": 1.37}}, {"hop": 2, "between_forms": ["E", "one that isn't listed"], "atoms_that_move_A": [["Ru", 2.22], ["Ru", 1.09]], "Ru_at_the_top": {"height_A": 2.04, "neighbours_A": {"S": [2.18], "Al": [2.47, 2.58], "Ru": [2.58, 2.66, 2.83]}, "next_atom_beyond_those_A": 3.01, "Voronoi_volume_A3": 16.5, "Bader_charge_e": -0.55}, "top_over_the_lowest_form_eV": {"r²SCAN": 1.97}}, {"hop": 3, "between_forms": ["B", "D"], "atoms_that_move_A": [["Al", 3.16]], "Al_at_the_top": {"height_A": 0.44, "neighbours_A": {"Ru": [2.42, 2.42, 2.59, 2.6, 2.64], "Al": [2.73]}, "next_atom_beyond_those_A": 3.1, "Voronoi_volume_A3": 18.0, "Bader_charge_e": 1.88}, "top_over_its_two_ends_eV": {"r²SCAN": [1.65, 1.05]}, "top_over_the_lowest_form_eV": {"r²SCAN": 1.99}}], "lowest_route_along_[1-10]": {"hops_in_a_repeat": 16, "repeat_A": {"[1-10]": 2.11, "[11-2]": 3.65}, "highest_hop": 3, "migration_barrier_eV": {"r²SCAN": 1.99, "PBEsol": 2.15, "RPBE": 1.89}}, "lowest_route_along_[11-2]": {"hops_in_a_repeat": 16, "repeat_A": {"[1-10]": 2.11, "[11-2]": 3.65}, "highest_hop": 3, "migration_barrier_eV": {"r²SCAN": 1.99, "PBEsol": 2.15, "RPBE": 1.89}}}], "result": {"in the perfect crystal": {"migration_barrier_eV": {"r²SCAN": 3.42, "PBEsol": 3.2, "RPBE": 2.96}}, "along [1-10]": {"migration_barrier_eV": {"r²SCAN": 1.99, "PBEsol": 2.15, "RPBE": 1.89}}, "along [11-2]": {"migration_barrier_eV": {"r²SCAN": 1.99, "PBEsol": 2.15, "RPBE": 1.89}}, "segregation_energy_eV_negative_if_bound": {"r²SCAN": -1.51, "PBEsol": -1.63, "RPBE": -1.55}, "easiest_top_over_the_lowest_state_in_the_perfect_crystal_eV": {"r²SCAN": 0.48, "PBEsol": 0.52, "RPBE": 0.34}, "easiest_direction_less_the_perfect_crystal_eV": {"r²SCAN": -1.43, "PBEsol": -1.05, "RPBE": -1.07}, "agreement": "The methods agree on the sign. In r²SCAN, PBEsol and RPBE the migration barrier is lower along the boundary. They span 0.38 eV, or 27% of the largest.", "with_the_segregation_energy_counted": {"about": "That difference plus the segregation energy is the change in the activation energy of the flux that this defect carries, while it's dilute and in equilibrium with the perfect crystal. A strongly bound one soon fills its sites, and then gains less. Another defect may carry more.", "easiest_direction_less_the_perfect_crystal_eV": {"r²SCAN": -2.94, "PBEsol": -2.67, "RPBE": -2.62}, "agreement": "The methods agree on the sign. In r²SCAN, PBEsol and RPBE that flux has a lower activation energy along the boundary. They span 0.32 eV, or 11% of the largest."}, "log10_rates": {"about": "The common logarithm of (kT/h) exp(−E/kT), per second, with that migration barrier as E. The prefactor is assumed, and entropies and correlation are left out, so it may be off by a few powers of ten. It's for a defect that is already there.", "at_100_C": {"easiest direction": {"r²SCAN": -14.0, "PBEsol": -16.1, "RPBE": -12.6, "spread": 3.5}, "perfect crystal": {"r²SCAN": -33.3, "PBEsol": -30.3, "RPBE": -27.1, "spread": 6.2}}, "at_400_C": {"easiest direction": {"r²SCAN": -1.8, "PBEsol": -2.9, "RPBE": -1.0, "spread": 1.9}, "perfect crystal": {"r²SCAN": -12.5, "PBEsol": -10.8, "RPBE": -9.0, "spread": 3.5}}}}, "structures": {"of": "S in place of Al, with one Al vacancy, at the boundary, relaxed in r²SCAN", "cell_A": [[8.4373, 0.0, 0.0], [4.2186, 7.3069, 0.0], [0.0, 0.0, 24.9677]], "boundary_at_z_A": 12.48, "symbols": "Ru Ru Ru Ru Ru Ru Ru Ru Al Al Al Al Al Al Al Al Al Al Al Al Ru Ru Ru Ru Ru Ru Ru Ru Ru Ru Ru Ru Ru Ru Ru Ru Ru Ru Ru Ru Ru Ru Ru Ru Ru Ru Ru Ru Ru Ru Ru Ru Ru Ru Ru Ru Ru Ru Ru Ru Ru Ru Ru Ru Ru Ru Ru Ru Al Al Al Al Al Al Al Al Al Al Al Al Al Al Al Al Al Al Al Al Al Al Al Al Al Al Al Al Al Al Al Al Al Al Al Al Al Al Al Al Al Al S", "lowest_form_A": [[2.11, 0.0, 1.16], [2.11, 0.0, 23.81], [4.22, 3.65, 1.16], [4.22, 3.65, 23.81], [6.33, 0.0, 1.16], [6.33, 0.0, 23.81], [8.44, 3.65, 1.16], [8.44, 3.65, 23.81], [4.22, 1.22, 0.0], [2.11, 2.44, 1.96], [2.11, 2.44, 23.01], [6.33, 4.87, 0.0], [4.22, 6.09, 1.96], [4.22, 6.09, 23.01], [8.44, 1.22, 0.0], [6.33, 2.44, 1.96], [6.33, 2.44, 23.01], [10.55, 4.87, 0.0], [8.44, 6.09, 1.96], [8.44, 6.09, 23.01], [4.22, 1.22, 2.62], [2.11, 2.43, 4.51], [2.11, -0.0, 6.28], [4.24, 1.21, 8.19], [1.95, 2.53, 9.92], [2.9, 0.52, 11.19], [2.13, 0.04, 13.42], [2.09, 2.45, 15.16], [4.22, 1.22, 16.94], [2.11, 0.0, 18.68], [2.11, 2.44, 20.46], [4.22, 1.22, 22.34], [6.33, 4.87, 2.62], [4.22, 6.09, 4.5], [4.22, 3.65, 6.28], [6.3, 4.89, 8.06], [4.4, 5.99, 10.05], [4.17, 2.71, 11.18], [4.2, 3.62, 13.42], [4.22, 6.09, 15.19], [6.32, 4.88, 16.96], [4.22, 3.65, 18.68], [4.22, 6.09, 20.46], [6.33, 4.87, 22.34], [8.44, 1.22, 2.62], [6.32, 2.43, 4.51], [6.32, 0.0, 6.29], [8.42, 1.19, 8.06], [6.37, 2.55, 9.85], [5.46, 0.5, 11.14], [6.34, -0.01, 13.34], [6.34, 2.44, 15.16], [8.43, 1.21, 16.97], [6.32, 0.0, 18.67], [6.33, 2.44, 20.46], [8.44, 1.22, 22.34], [10.55, 4.87, 2.62], [8.44, 6.09, 4.51], [8.43, 3.66, 6.24], [10.56, 4.9, 8.06], [8.36, 6.0, 9.85], [8.34, 3.71, 11.29], [8.42, 3.66, 13.68], [8.44, 6.08, 15.16], [10.55, 4.88, 16.97], [8.44, 3.65, 18.73], [8.44, 6.09, 20.46], [10.55, 4.87, 22.34], [2.11, 0.0, 3.77], [4.22, 1.22, 5.44], [2.12, 2.43, 7.15], [2.08, 0.08, 8.78], [1.95, 2.53, 12.6], [4.24, 1.21, 14.37], [2.12, 0.01, 16.1], [2.11, 2.44, 17.82], [4.22, 1.22, 19.58], [2.11, 0.0, 21.19], [4.22, 3.65, 3.77], [6.32, 4.87, 5.35], [4.22, 6.09, 7.11], [4.14, 3.64, 8.78], [4.27, 6.06, 12.62], [6.27, 4.91, 14.38], [4.22, 3.65, 16.1], [4.22, 6.09, 17.83], [6.32, 4.87, 19.58], [4.22, 3.65, 21.2], [6.32, 0.0, 3.78], [8.44, 1.21, 5.39], [6.31, 2.43, 7.14], [6.38, -0.03, 8.82], [8.37, 1.13, 10.64], [6.4, 2.48, 12.63], [8.44, 1.17, 14.41], [6.33, 0.0, 16.07], [6.33, 2.44, 17.82], [8.44, 1.21, 19.59], [6.33, 0.0, 21.19], [8.44, 3.65, 3.76], [10.55, 4.87, 5.39], [8.44, 6.11, 7.14], [8.48, 3.63, 8.65], [10.59, 4.97, 10.64], [8.44, 6.01, 12.63], [10.59, 4.9, 14.41], [8.44, 3.65, 16.25], [8.44, 6.09, 17.82], [10.55, 4.87, 19.59], [8.44, 3.65, 21.22], [6.44, 4.8, 10.3]], "top_of_the_easiest_route_A": [[2.11, 0.0, 1.16], [2.11, 0.0, 23.81], [4.22, 3.65, 1.16], [4.22, 3.65, 23.81], [6.33, 0.0, 1.16], [6.33, 0.0, 23.81], [8.44, 3.65, 1.16], [8.44, 3.65, 23.81], [4.22, 1.22, 0.0], [2.11, 2.44, 1.96], [2.11, 2.44, 23.01], [6.33, 4.87, 0.0], [4.22, 6.09, 1.96], [4.22, 6.09, 23.01], [8.44, 1.22, 0.0], [6.33, 2.44, 1.96], [6.33, 2.44, 23.01], [10.55, 4.87, 0.0], [8.44, 6.09, 1.96], [8.44, 6.09, 23.01], [4.21, 1.22, 2.61], [2.1, 2.43, 4.49], [2.12, -0.0, 6.27], [4.19, 1.19, 8.12], [2.13, 2.51, 9.79], [2.35, 0.16, 11.31], [2.13, 0.07, 13.61], [2.13, 2.43, 15.04], [4.23, 1.23, 16.98], [2.12, 0.01, 18.72], [2.12, 2.44, 20.47], [4.22, 1.22, 22.35], [6.32, 4.87, 2.61], [4.21, 6.08, 4.5], [4.22, 3.63, 6.25], [6.33, 4.86, 8.04], [4.15, 6.09, 9.97], [4.4, 3.59, 11.3], [4.2, 3.65, 13.65], [4.26, 6.09, 15.14], [6.34, 4.88, 17.0], [4.22, 3.66, 18.73], [4.22, 6.09, 20.48], [6.33, 4.87, 22.35], [8.44, 1.21, 2.61], [6.32, 2.43, 4.49], [6.3, 0.01, 6.22], [8.43, 1.23, 8.01], [6.27, 2.21, 9.93], [6.32, -0.2, 11.15], [6.35, -0.04, 13.52], [6.34, 2.47, 15.17], [8.45, 1.23, 16.98], [6.34, 0.01, 18.7], [6.33, 2.44, 20.48], [8.44, 1.22, 22.35], [10.54, 4.87, 2.61], [8.43, 6.08, 4.49], [8.42, 3.65, 6.25], [10.53, 4.87, 8.01], [8.61, 6.08, 9.99], [8.25, 3.65, 11.27], [8.49, 3.63, 13.64], [8.42, 6.1, 15.18], [10.56, 4.88, 17.0], [8.45, 3.66, 18.73], [8.44, 6.09, 20.48], [10.55, 4.87, 22.35], [2.1, -0.0, 3.76], [4.2, 1.22, 5.35], [2.1, 2.44, 7.1], [2.01, -0.05, 8.74], [4.3, 1.2, 14.42], [2.12, 0.02, 16.22], [2.12, 2.44, 17.82], [4.23, 1.22, 19.6], [2.11, 0.0, 21.22], [4.21, 3.65, 3.75], [6.32, 4.87, 5.37], [4.21, 6.09, 7.1], [4.2, 3.75, 8.71], [6.33, 5.01, 10.55], [4.27, 6.08, 12.53], [6.35, 4.89, 14.44], [4.23, 3.66, 16.23], [4.23, 6.1, 17.85], [6.34, 4.88, 19.62], [4.22, 3.65, 21.22], [6.32, -0.0, 3.74], [8.44, 1.21, 5.36], [6.3, 2.42, 7.13], [6.38, -0.05, 8.62], [8.55, 1.24, 10.56], [6.38, 2.36, 12.59], [8.41, 1.2, 14.43], [6.34, 0.01, 16.16], [6.34, 2.44, 17.86], [8.44, 1.22, 19.6], [6.33, 0.0, 21.21], [8.43, 3.65, 3.76], [10.54, 4.86, 5.39], [8.43, 6.08, 7.12], [8.43, 3.66, 8.74], [10.54, 3.79, 12.05], [8.45, 6.01, 12.61], [10.55, 4.94, 14.52], [8.45, 3.66, 16.23], [8.44, 6.1, 17.86], [10.55, 4.88, 19.62], [8.44, 3.65, 21.22], [4.07, 1.46, 10.38]]}, "notes_on_the_results": {"doubts": ["For S in place of Al, with one Al vacancy, at the boundary: its route along [1-10] passes a form with an atom on another element's site, and such routes weren't sought systematically.", "For S in place of Al, with one Al vacancy, at the boundary: its route along [11-2] passes a form with an atom on another element's site, and such routes weren't sought systematically.", "For S in place of Al, with one Al vacancy, in the perfect crystal: its lowest form has an atom on another element's site, and might come apart. Such forms weren't sought systematically, so other cells may have one that was missed. In r²SCAN, at the relaxations' settings, it lies 0.54 eV under the lowest relaxed form with none, from which its barriers would be that much lower. Its routes don't pass that form, so its barriers assume equilibrium between the forms, and leaving it may take more.", "For S in place of Al, with one Al vacancy, in the perfect crystal: the final single point at its lowest form is magnetic, which lowers it by 0.06 eV in r²SCAN, and it wasn't relaxed in that state.", "In the perfect crystal a lone Al vacancy's lowest form has antisites in r²SCAN. Those weren't sought systematically beside the guest, so the pair may be only metastable, and its values don't compare with that vacancy's."]}, "run_times": ["search for forms and paths on the learned potential PET-MAD (111 atoms): 3,694 s on 16 vCPUs (AMD EPYC).", "r²SCAN relaxations of forms, paths and saddles in the DFT code, 7 runs (111 atoms): 10 to 85 s each on one H100.", "force constants on the learned potential PET-MAD, from which DFT's optimiser starts, 4 runs (111 atoms): 52 to 123 s each on 8 vCPUs (AMD EPYC, Intel Xeon).", "search for forms and paths on the learned potential PET-MAD, 10 runs (111 to 127 atoms): 2 to 469 s each on 8 vCPUs (AMD EPYC, Intel Xeon).", "r²SCAN single point, with a search for lower electronic states, in the DFT code, 8 runs (111 to 112 atoms): 464 to 1,344 s each on 8 vCPUs (AMD EPYC, AMD EPYC 9755).", "r²SCAN single point, with a search for lower electronic states, in the DFT code, in which at least one calculation stopped for want of memory (111 atoms): 1,297 s on 8 vCPUs (AMD EPYC 9755).", "r²SCAN single point, with a search for lower electronic states, in the DFT code, 6 runs (111 to 127 atoms): 37 to 76 s each on one H100.", "PBEsol stresses of the perfect crystal, for its lattice, in the DFT code (2 atoms): 5 s on 16 vCPUs (AMD EPYC).", "PBEsol single point, with a search for lower electronic states, in the DFT code, 4 runs (111 to 112 atoms): 267 to 441 s each on 8 vCPUs (AMD EPYC, AMD EPYC 9755).", "RPBE stresses of the perfect crystal, for its lattice, in the DFT code (2 atoms): 5 s on 16 vCPUs (AMD EPYC).", "RPBE single point, with a search for lower electronic states, in the DFT code, 4 runs (111 to 112 atoms): 218 to 421 s each on 8 vCPUs (AMD EPYC, AMD EPYC 9755).", "r²SCAN relaxations of forms, paths and saddles in the DFT code, 5 runs (127 atoms): 215 to 469 s each on 8 vCPUs (AMD EPYC 9755).", "PBEsol single point, with a search for lower electronic states, in the DFT code, 2 runs (127 atoms): 18 to 21 s each on one H100.", "RPBE single point, with a search for lower electronic states, in the DFT code, 2 runs (127 atoms): 22 to 25 s each on one H100.", "r²SCAN single point, with a search for lower electronic states, in the DFT code (128 atoms): 28 s on one H200.", "PBEsol single point, with a search for lower electronic states, in the DFT code (128 atoms): 17 s on one H200.", "RPBE single point, with a search for lower electronic states, in the DFT code (128 atoms): 17 s on one H200."]}